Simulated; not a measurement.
{"formula": "ZrNb2Ru5B2", "space_group": "Cmmm", "property": "Bader charges", "method": {"name": "r²SCAN, with Bader's analysis of the density", "program": "our DFT code", "known_error": "In our tests on over 100 crystals, our DFT code's and VASP's mean charges of an element differed by 0.01 e in the median, and by about 0.3 e at most, in perchlorates, where our DFT code's match a calculation with all the electrons."}, "notes": ["Sites are numbered by element in the order of the structure's list, and are given only where an element's atoms differ by 0.05 e or more.", "A Bader charge is not an oxidation state: in a salt it's usually smaller, and in an alloy it also counts how the atoms share the space.", "Our own script averages the atoms' charges, and gives any maximum of the density on a bond between two like atoms of a non-metal or metalloid to those atoms.", "Electrons between the atoms, as in an electride, count as an atom's unless the density has a maximum there."], "structure": {"cell": {"a": 13.305, "b": 13.334, "c": 3.054}, "sites": [["Zr", "4i", 0, 0.1757, 0], ["Nb", "4e", 0.25, 0.25, 0], ["Nb", "4g", 0.3244, 0, 0], ["Ru", "2c", 0.5, 0, 0.5], ["Ru", "2d", 0, 0, 0.5], ["Ru", "8q", 0.1065, 0.3264, 0.5], ["Ru", "8q", 0.1791, 0.1042, 0.5], ["B", "4g", 0.1218, 0, 0], ["B", "4i", 0, 0.3789, 0]], "relaxed_in": "r²SCAN", "starting_structure": "a guess, made by putting other elements into another crystal's structure, and relaxing or resizing it with learned potentials"}, "values": {"mean_charges_e": {"Zr": 1.7, "Nb": 1.31, "Ru": -0.73, "B": -0.32}, "charges_of_unlike_sites_e": {"Nb1": 1.23, "Nb2": 1.38, "Ru1": -0.46, "Ru2": -0.55, "Ru3": -0.8, "Ru4": -0.79}, "mean_basin_volumes_Å3": {"Zr": 12.5, "Nb": 12.7, "Ru": 16.4, "B": 7.7}}, "ground_state": {"method": "r²SCAN", "program": "our DFT code", "energy_above_hull_meV_per_atom": 0, "magnetic_order": "none"}, "run_times": {"this_property": ["Our DFT code, r²SCAN single point with Bader charges (20 atoms, 324 k-points): 52 s on 16 vCPUs (Intel Xeon)."]}}